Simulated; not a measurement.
{"reaction": "RuOF4 + HBr → Ru(OH)BrF4", "what": "Addition in the gas: the H–Br bond of HBr adds across Ru=O, with Br going to Ru.", "about": "One reaction of two uncharged molecules in the gas. The first is a precursor for atomic layer or chemical vapour deposition, a fragment of one or the product of its earlier exchanges, and the other a co-reactant, etchant, by-product or radical that it may meet. Such reactions run where doses overlap, and are only analogues of those on a surface. The reaction was listed by rule, so the same pair may react faster in another way, and its molecules may never have been made. Each is taken as a monomer, though some, such as BH3 and many of Al's, dimerise. Formulas show which atoms are joined, and no multiple bonds.", "method": {"program": "PySCF 2.15.1, in Gaussian basis sets with density fitting. Elements beyond Kr have scalar-relativistic core potentials, and lighter ones no relativity.", "search": "The learned potential OrbMol-v2 searched each molecule's shapes, conformers and spins. It sought the path from random guesses with the bonds half made, and by drawing the free molecules together, and followed each saddle down on both sides. Isomers of one complex are taken to interconvert freely.", "structures": "The lowest few forms of each molecule and the lowest path's saddles were relaxed in ωB97X-D3(BJ), in def2-TZVP with def2-SVP on C and H. So were that path's intermediates, and the reactants' complex and the deepest one where the potential binds them by over 34 kJ/mol, in one whole spin. That functional also gave the harmonic vibrations (by finite differences), the dipoles, the Mayer bond orders and the Hirshfeld charges, whose free atoms are spherical, spin-restricted Hartree–Fock ones.", "energies": "Single points on those structures in def2-TZVPD, with no counterpoise correction. ωB97M-V is the main method, and each molecule has the spin that is lowest in it. Open shells are unrestricted, and so is a singlet saddle, pair's complex or molecule with a partly filled d shell, where ωB97X-D3(BJ) finds that lower. Those states were tested for stability only in that functional, from which the others start. The d⁰ molecules of Cr, Ru and Os were tested too, unless a doubt says otherwise, but are taken as open shells only where all four functionals prefer that by 8 kJ/mol or more, since exact exchange favours it. Other singlet molecules are restricted and untested. r²SCAN has no exact exchange, and usually puts barriers too low. Spin–orbit coupling is left out, but for the levels of free O, OH and halogen atoms, which are from separate first-order PBE0 runs in our DFT code.", "thermal_terms": "Ideal gases at 1 bar, of rigid rotors with unscaled harmonic vibrations, each in one conformer. The entropy of modes under about 100 cm⁻¹ is damped by Grimme's formula. All the methods share these terms.", "rates": "Transition-state theory from the free reactants over each saddle, with Eckart's tunnelling. That is in series with their meeting, as hard spheres 5 Å across, and with the products' parting, by detailed balance with such a meeting (or for a single product, with its falling apart at kT/h). They're forward rates, in the limit of high pressure, with any complex in a steady state. An error of 10 kJ/mol changes one eightfold at 300 °C. The shared entropies' error can be tenfold too, and isn't in the spread."}, "known_errors": ["Against measurements on small molecules, ωB97M-V missed three of our five marks. Its reaction enthalpies are off by 7 kJ/mol on average (8%) in 27 cases with no transition metal, which passed, and by 20 (24%) in 14 with one, which missed. Its 16 rates of abstraction are off threefold on average, which passed. Its 12 other rates are off twentyfold, and their changes between like cases by 106%, which missed. The worst are its only two of transition metals: Ti(NMe2)4 with NH3 is ten million times too slow, for no known reason, and Fe(CO)4 with H2, which changes spin, 20,000 times too fast. Its 20 activation energies are off by 7 kJ/mol (42%), which missed. In that order CCSD(T), which lacks that Ti case, is off by 6%, 16%, elevenfold, eightfold and 21%. Four more cases have no calculated rate. Nearly all the rates are of silanes and germanes, and none is of Mo, W, Ru, Rh or Ir, nor of an exchange between centres, a silylation, an addition to an oxo or a transfer of O.", "In 47 random cases with a rate, most of them small, a separate search from other random starts gave one over ten times higher in 1 (2%), by 300,000 times, and over ten times lower in 2.", "DFT refines only the potential's lowest saddle for a stage, unless that fails. "], "molecules": {"RuOF4": {"spin": "singlet", "other_spins_over_it_kJ_mol": {"triplet": {"ωB97M-V": 39.7, "PW6B95-D3(BJ)": 29.9, "PBE0-D3(BJ)": 22.1, "r²SCAN-D4": 12.0}}, "charges_e": ["Ru +1.00"], "dipole_D": 2.36, "symmetry_number": 4}, "HBr": {"spin": "singlet", "reacting_bonds": ["H–Br 1.42 Å, order 0.99"], "dipole_D": 0.95, "symmetry_number": 1}, "Ru(OH)BrF4": {"spin": "triplet", "reacting_bonds": ["Ru–Br 2.52 Å, order 0.70", "H–O 0.97 Å, order 0.93"], "charges_e": ["Ru +0.87"], "dipole_D": 3.58, "symmetry_number": 1}}, "the_parted_bond_in_the_product": "H–Br 2.78 Å, order 0.00", "reaction_enthalpy_at_298_K_kJ_mol": {"ωB97M-V": 5.8, "PW6B95-D3(BJ)": -4.2, "PBE0-D3(BJ)": -12.0, "r²SCAN-D4": -15.6, "range": "21.4 kJ/mol, 228% of their mean size", "signs": "differ"}, "of_which_zero_point_kJ_mol": 12.1, "reaction_entropy_at_298_K_J_mol_K": -115.3, "ωB97M-V_reaction_free_energy_at_1_bar_kJ_mol": {"100 °C": 48.8, "200 °C": 60.2, "300 °C": 71.4, "400 °C": 82.4}, "paths": [{"whole_spin": "singlet", "tries": 192, "path": "The lowest found. A lower one may exist.", "stages": [{"saddle_between": "the reactants' complex and the product, by descents in DFT", "imaginary_mode_cm-1": "1319i", "enthalpy_over_the_free_reactants_at_298_K_kJ_mol": {"ωB97M-V": 149.2, "PW6B95-D3(BJ)": 124.8, "PBE0-D3(BJ)": 112.5, "r²SCAN-D4": 82.8, "range": "66.4 kJ/mol, 57% of their mean size", "signs": "agree"}, "of_which_zero_point_kJ_mol": -3.1, "entropy_at_298_K_J_mol_K": -135.9, "parting": ["H–Br 1.73 Å, order 0.46"], "forming": ["Ru–Br 2.61 Å, order 0.80", "H–O 1.18 Å, order 0.46"], "charge_on_the_first_reactants_atoms_e": -0.1, "spin_on_them": 0.0, "structure_Å": "Ru 0.00 0.00 0.00; F -1.22 0.14 -1.33; F -1.10 1.12 0.97; F -0.79 -1.39 0.86; F 0.85 -1.25 -1.06; O 1.43 0.50 0.79; Br 1.02 1.99 -1.34; H 1.78 1.39 0.09"}]}, {"whole_spin": "triplet", "tries": 216, "path": "The lowest found. A lower one may exist.", "another_search": "Those tries were in two searches, of which the other found no path.", "stages": [{"saddle_between": "the reactants' complex and the product, by descents in DFT", "imaginary_mode_cm-1": "987i", "enthalpy_over_the_free_reactants_at_298_K_kJ_mol": {"ωB97M-V": 120.3, "PW6B95-D3(BJ)": 108.6, "PBE0-D3(BJ)": 90.3, "r²SCAN-D4": 69.5, "range": "50.8 kJ/mol, 52% of their mean size", "signs": "agree"}, "of_which_zero_point_kJ_mol": -6.0, "entropy_at_298_K_J_mol_K": -124.5, "parting": ["H–Br 1.58 Å, order 0.65"], "forming": ["Ru–Br 2.57 Å, order 0.71", "H–O 1.43 Å, order 0.25"], "charge_on_the_first_reactants_atoms_e": -0.14, "spin_on_them": 2.0, "structure_Å": "Ru 0.00 0.00 0.00; F -1.78 -0.20 -0.42; F -0.03 -1.64 0.81; F -0.40 0.96 1.49; F 1.80 0.12 0.33; O 0.11 1.50 -1.11; Br 0.57 -0.98 -2.31; H 0.41 0.59 -2.17"}]}], "rates": {"whole_spin": "triplet", "°C": [100, 200, 300, 400], "log10_rate_constant_cm3_per_molecule_and_s": {"ωB97M-V": [-29.4, -25.8, -23.3, -21.6], "PW6B95-D3(BJ)": [-27.8, -24.5, -22.3, -20.7], "PBE0-D3(BJ)": [-25.2, -22.5, -20.6, -19.2], "r²SCAN-D4": [-22.3, -20.2, -18.7, -17.6], "range": [7.1, 5.6, 4.6, 4.0]}, "ωB97M-V_log10_chance_per_collision": [-19.9, -16.3, -13.9, -12.2], "ωB97M-V_limited_at_300_°C_by": "a saddle", "ωB97M-V_tunnelling_factor_at_the_highest_saddle": [2.0, 1.5, 1.3, 1.2]}, "doubts": ["A single product has to lose its energy in collisions, so at a reactor's low pressure the rate can be far lower, or the product may fall apart in another way.", "Some of these results are doubtful; see the notes after them."], "notes_on_the_results": {"doubts": ["Ru(OH)BrF4 mixes spins (⟨S²⟩ is 3.01 in ωB97M-V, for 2), so one determinant describes it poorly, and nothing was projected out.", "The singlet saddle mixes spins (⟨S²⟩ is 0.56 in ωB97M-V, for 0), so one determinant describes it poorly, and nothing was projected out.", "The triplet saddle mixes spins (⟨S²⟩ is 2.78 in ωB97M-V, for 2), so one determinant describes it poorly, and nothing was projected out.", "On the potential the triplet saddle's descent towards the reactants stops in a strained form, about 32 kJ/mol over them. The way between the two wasn't sought, so the barrier may be higher.", "The rate is the triplet path's, which the reactants in their lowest spins can reach only by a change of spin. That crossing wasn't calculated, and can make it far slower.", "The singlet path, which the reactants enter with no crossing, gives a log10 rate constant of -26.6 at 300 °C in ωB97M-V, which is what would remain if they never crossed on the way in.", "Only one of the two searches found the lowest saddle, and it found no other near it. So this pair's saddles are easily missed, and a far lower one may exist."]}, "run_times": ["search over shapes, conformers and spins, with the learned potential OrbMol-v2, 3 runs (2 to 8 atoms): 14 to 43 s each on 4 vCPUs (AMD EPYC).", "ωB97X-D3(BJ) relaxations and vibrations, and single points in four functionals, in PySCF, 3 runs (6 to 8 atoms): 3,253 to 7,481 s each on 16 vCPUs (AMD EPYC, Intel Xeon).", "ωB97X-D3(BJ) relaxations and vibrations, and single points in four functionals, in PySCF (2 atoms): 10 s on 4 vCPUs (AMD EPYC).", "search for a reaction's path, with the learned potential OrbMol-v2, 4 runs (8 atoms): 140 to 278 s each on 16 vCPUs (AMD EPYC).", "ωB97X-D3(BJ) saddle search and vibrations, and single points in four functionals, in PySCF, 2 runs (8 atoms): 4,174 to 4,602 s each on 8 vCPUs (Intel Xeon).", "search for forms with the ligands in other places, with the learned potential OrbMol-v2 (8 atoms): 31 s on 4 vCPUs (AMD EPYC)."]}